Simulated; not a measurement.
{"material": "Pm-3m LuMg(100) on Pmn2₁ Cu₂HgSiS₄(010)", "family": "metals on semiconductors and insulators", "design": {"substrate": "Cu2HgSiS4", "film": "LuMg", "fit": 1}, "method": "One abrupt interface between two stoichiometric slabs in vacuum, at 0 K, with the film strained to the substrate. Indices are on the axes of each space group's standard setting. Each crystal was relaxed beforehand in r²SCAN+rVV10 in VASP. The learned potential PET-MAD ranked its faces and endings, and with D3 chose the arrangement, and but for magnetic metals and some other magnets set the film's thinning and inner displacements and each slab's far face, which DFT holds as they are. r²SCAN+rVV10 in our DFT code (PAW, 480 eV, dipole correction) relaxed up to 6 Å on each side of the interface, and the same atoms of each slab alone, for up to three pairs of endings. The values are those of the pair with the highest work of separation less the cost of its two cuts, which is the potential's less what the bare slabs gain in DFT. Band edges are those of the unstrained bulk crystals in HSE06, plus any spin–orbit shift from r²SCAN in VASP, lined up by the atoms' potentials in each slab's middle, and followed to the interface along any field there.", "check_against_measurements": {"summary": "The barriers were compared with published measurements on 249 pairs, whatever face was measured and with a pair's two barriers related by its measured gap, and were 0.45 eV off for electrons and 0.53 for holes (root mean square), with the largest misses on wide gaps. Their differences between two substrates under one metal beat predicting none, though for electrons only narrowly without the gaps of over 5 eV, but those between two metals on one substrate didn't: they were 0.44 eV off against 0.38, though 70% of those measured at 0.2 eV or more had the right sign. The works were compared with those of 62 pairs, mostly from liquid drops on ceramics or glass and then raised by 28% (the median by which the solid metals' calculated surface energies exceed their liquids' measured surface tensions), and were 0.76 J/m² too high on average, most of all on nitrides, SiC and diamond, and their differences were worse than predicting none (1.04 against 0.54 J/m²). The dipole is unchecked. Where two metals' barriers were calculated to differ by 0.65 eV or more, the measured difference was typically a third of that, so a ranking of metals is the calculation's, and may not hold in real contacts. The 25 electron barriers that were calculated at 0.6 eV or less, with 1.5 eV or more for holes, were 0.5 eV too low on average. About a fifth of the library was added after this comparison: most of its magnets, ordered alloys and semimetals, every crystal of over 24 atoms, and those with Pr, Nd or a noble gas. Eleven electron barriers with those metals, seven of them Cr's, were then 0.77 eV off, or 0.43 without Cr on BN, which was 2.2 eV too low. Three more were stopped unfinished.", "properties": {"electron barrier": {"bar": "missed, with an error in a change of substrate of 0.63 eV, against a bar of 0.40 and 1.31 for predicting no change", "least_change_taken_as_resolved": "0.65 eV"}, "hole barrier": {"bar": "missed, with an error in a change of substrate of 0.80 eV, against a bar of 0.40 and 1.71 for predicting no change", "least_change_taken_as_resolved": "0.8 eV"}}, "failed": {"a barrier's change between two metals on one substrate": "an error of 0.44 eV, against a bar of 0.40 and 0.38 for predicting no change", "work of separation": "an error in a change of 1.04 J/m², against a bar of 0.45 and 0.54 for predicting no change"}}, "known_limit": "Against measurements of liquid metals on crystals with a gap, this method's works of separation did worse than predicting no change. They are those of ideal, clean faces, and can be many times the measured ones, above all on diamond, SiC and nitrides. Where our DFT code holds a lanthanide's 4f shell in the core, it uses pslibrary's PAW files with an added f projector. That projector was set by agreement with VASP, so a repeat in VASP isn't wholly independent.", "warnings": ["The 4f electrons of Lu are held in the core, as for a trivalent atom, by pslibrary's PAW files with an added f projector that was set by agreement with VASP.", "Nothing tests how far the two crystals would react in time, or whether this interface could be grown. Other faces, endings or oxygen contents can give very different values."], "caution": "Some of these results are doubtful; see the notes after them.", "substrate": {"formula": "Cu2HgSiS4", "space_group": "Pmn2_1", "lattice_lengths_A": [7.58, 6.42, 6.249], "face": "(010)", "cells_in_the_ending": 1, "outer_planes_before_relaxing": "Cu₂S₂, SiS at 0.9 Å, HgS at 1.2 Å", "on_the_relaxed_bare_face": "each element's outermost atom lies at a depth of 0.0 Å for S, 0.8 Å for Cu, 1.0 Å for Si and 1.2 Å for Hg", "hse06_gap_eV": 1.64, "r2scan_rvv10_gap_without_spin_orbit_coupling_eV": 0.74, "spin_orbit_coupling_included": true, "bare_ionisation_energy_eV": 5.91, "bare_electron_affinity_eV": 4.27}, "film": {"formula": "LuMg", "space_group": "Pm-3m", "lattice_lengths_A": [3.71, 3.71, 3.71], "face": "(100)", "cells_in_the_ending": 1, "outer_planes_before_relaxing": "Lu, Mg at 1.9 Å", "on_the_relaxed_bare_face": "each element's outermost atom lies at a depth of 0.0 Å for Lu and 1.7 Å for Mg", "note": "The lattice lengths are the unstrained crystal's, and the bare levels the strained film's.", "bare_work_function_eV": 3.22}, "fit": "10 cells of LuMg(100) on 3 of Cu₂HgSiS₄(010), with [010] along [100], in 142.1 Å² and 272 atoms; the film is strained by +2.2% and +1.1% in the plane and −1.5% along its normal", "values": {"electron_barrier_eV": 0.35, "hole_barrier_eV": 1.29, "work_of_separation_J_per_m2": 3.44, "shortest_distance_across_A": 2.44, "interface_dipole_eV": -1.4}, "standard_errors": {}, "definitions": {"electron_barrier_eV": "The substrate's conduction edge less the Fermi level.", "hole_barrier_eV": "The Fermi level less the substrate's valence edge.", "work_of_separation_J_per_m2": "The energy to part the interface into two relaxed slabs, with the film still strained.", "shortest_distance_across_A": "The shortest distance between an atom of the substrate and one of the film.", "interface_dipole_eV": "How far joining raises the film's levels against the substrate's, from where a common vacuum level puts them."}, "search": ["the learned potential PET-MAD, with D3's dispersion, relaxed 32 placings of 2 pairs of endings, and has a work of separation of 3.46 J/m² for this one", "Cu₂HgSiS₄ ends, before relaxing and in one cell of its face, in Cu₂S₂, SiS at 0.9 Å, HgS at 1.2 Å", "LuMg ends, before relaxing and in one cell of its face, in Lu, Mg at 1.9 Å"], "other_endings": [], "bonding": "shortest distance across 2.44 Å (Mg–S, the film's atom first); contacts within 1.17 times their covalent radii and 0.7 Å of both atoms' shortest: Mg–S 3.5 per nm² at 2.44–2.53 Å, Lu–S 21.1 per nm² at 2.58–3.07 Å, Lu–Cu 13.4 per nm² at 2.66–3.23 Å, Mg–Cu 3.5 per nm² at 2.69–3.18 Å, Lu–Si 2.8 per nm² at 2.82–3.28 Å, Lu–Hg 2.1 per nm² at 2.98–3.15 Å", "structure": {"cell_A": [[0.0, 7.58, 0.0], [-18.747, 0.0, 0.0], [0.0, 0.0, 51.84]], "symbols": "S S Cu Cu S Si Hg S S Hg Si S Cu Cu S S S S Cu Cu S Si Hg S S Hg Si S Cu Cu S S S S Cu Cu S Si Hg S S Hg Si S Cu Cu S S S S Cu Cu S Si Hg S S Hg Si S Cu Cu S S S S Cu Cu S Si Hg S S Hg Si S Cu Cu S S S S Cu Cu S Si Hg S S Hg Si S Cu Cu S S S S Cu Cu S Si Hg S S Hg Si S Cu Cu S S S S Cu Cu S Si Hg S S Hg Si S Cu Cu S S S S Cu Cu S Si Hg S S Hg Si S Cu Cu S S S S Cu Cu S Si Hg S S Hg Si S Cu Cu S S S S Cu Cu S Si Hg S S Hg Si S Cu Cu S S S S Cu Cu S Si Hg S S Hg Si S Cu Cu S S Mg Lu Mg Lu Mg Lu Mg Lu Mg Lu Mg Lu Mg Lu Mg Lu Mg Lu Mg Lu Mg Lu Mg Lu Mg Lu Mg Lu Mg Lu Mg Lu Mg Lu Mg Lu Mg Lu Mg Lu Mg Lu Mg Lu Mg Lu Mg Lu Mg Lu Mg Lu Mg Lu Mg Lu Mg Lu Mg Lu Mg Lu Mg Lu Mg Lu Mg Lu Mg Lu Mg Lu Mg Lu Mg Lu Mg Lu Mg Lu", "substrate_atoms": 192, "positions_from_the_learned_potential_A": [[-7.13, 1.7, 6.81], [-7.13, 5.9, 6.8], [-9.2, 1.82, 7.58], [-9.2, 5.77, 7.57], [-10.46, 0.01, 7.44], [-6.33, 0.01, 7.81], [-12.56, 3.81, 7.99], [-10.0, 3.79, 8.21], [-6.77, 0.0, 9.94], [-9.32, 0.0, 9.9], [-9.4, 3.8, 10.26], [-7.27, 3.79, 10.42], [-12.5, 1.87, 11.12], [-12.49, 5.71, 11.12], [-10.22, 2.07, 11.23], [-10.22, 5.52, 11.23], [-7.1, 1.69, 13.26], [-7.1, 5.89, 13.26], [-9.37, 1.91, 13.35], [-9.37, 5.67, 13.35], [-10.39, 0.0, 14.08], [-6.27, 0.0, 14.28], [-12.46, 3.79, 14.46], [-9.92, 3.79, 14.53], [-6.8, 0.0, 16.36], [-9.33, 0.0, 16.43], [-9.4, 3.79, 16.61], [-7.27, 3.79, 16.81], [-12.49, 1.88, 17.54], [-12.49, 5.7, 17.54], [-10.22, 2.1, 17.64], [-10.22, 5.48, 17.64], [-7.1, 1.69, 19.67], [-7.1, 5.89, 19.67], [-9.37, 1.91, 19.77], [-9.37, 5.67, 19.77], [-10.39, 0.0, 20.5], [-6.27, 0.0, 20.7], [-12.46, 3.79, 20.88], [-9.92, 3.79, 20.95], [-6.8, 0.0, 22.78], [-9.33, 0.0, 22.85], [-9.4, 3.79, 23.03], [-7.27, 3.79, 23.23], [-12.49, 1.88, 23.96], [-12.49, 5.7, 23.96], [-10.22, 2.1, 24.06], [-10.22, 5.48, 24.06], [-7.14, 1.78, 26.09], [-7.19, 6.18, 26.1], [-9.43, 1.97, 26.21], [-9.44, 5.56, 26.28], [-10.37, 7.56, 26.83], [-6.23, 0.2, 27.22], [-12.46, 3.68, 27.71], [-9.9, 3.74, 27.55], [-6.5, 0.67, 29.32], [-9.76, 7.14, 29.34], [-8.96, 3.48, 29.54], [-7.04, 4.48, 29.27], [-15.4, 1.59, 31.1], [-15.57, 5.13, 31.08], [-11.71, 1.5, 31.8], [-11.72, 5.25, 31.77], [-0.88, 1.7, 6.81], [-0.89, 5.9, 6.8], [-2.95, 1.82, 7.58], [-2.96, 5.77, 7.57], [-4.21, 0.01, 7.44], [-0.08, 0.01, 7.81], [-6.31, 3.81, 7.99], [-3.75, 3.79, 8.21], [-0.52, 0.0, 9.94], [-3.07, 0.0, 9.9], [-3.15, 3.8, 10.26], [-1.02, 3.79, 10.42], [-6.25, 1.87, 11.12], [-6.24, 5.71, 11.12], [-3.97, 2.07, 11.23], [-3.97, 5.52, 11.23], [-0.85, 1.69, 13.26], [-0.85, 5.89, 13.26], [-3.12, 1.91, 13.35], [-3.12, 5.67, 13.35], [-4.14, 0.0, 14.08], [-0.02, 0.0, 14.28], [-6.21, 3.79, 14.46], [-3.67, 3.79, 14.53], [-0.55, 0.0, 16.36], [-3.08, 0.0, 16.43], [-3.15, 3.79, 16.61], [-1.02, 3.79, 16.81], [-6.24, 1.88, 17.54], [-6.24, 5.7, 17.54], [-3.97, 2.1, 17.64], [-3.97, 5.48, 17.64], [-0.85, 1.69, 19.67], [-0.85, 5.89, 19.67], [-3.12, 1.91, 19.77], [-3.12, 5.67, 19.77], [-4.14, 0.0, 20.5], [-0.02, 0.0, 20.7], [-6.21, 3.79, 20.88], [-3.67, 3.79, 20.95], [-0.55, 0.0, 22.78], [-3.08, 0.0, 22.85], [-3.15, 3.79, 23.03], [-1.02, 3.79, 23.23], [-6.24, 1.88, 23.96], [-6.24, 5.7, 23.96], [-3.97, 2.1, 24.06], [-3.97, 5.48, 24.06], [-0.78, 1.66, 26.17], [-0.87, 5.96, 26.03], [-3.04, 1.89, 26.14], [-3.11, 5.83, 26.16], [-4.12, 0.11, 26.96], [-18.66, 7.54, 27.1], [-6.19, 3.98, 26.74], [-3.73, 3.8, 27.1], [-0.44, 7.15, 29.21], [-3.45, 6.34, 29.14], [-3.91, 3.69, 29.24], [-1.86, 2.97, 29.6], [-8.29, 1.35, 30.65], [-8.39, 5.45, 30.87], [-4.25, 1.37, 31.73], [-4.35, 5.13, 31.95], [-13.38, 1.7, 6.81], [-13.38, 5.9, 6.8], [-15.45, 1.82, 7.58], [-15.45, 5.77, 7.57], [-16.71, 0.01, 7.44], [-12.58, 0.01, 7.81], [-0.06, 3.81, 7.99], [-16.25, 3.79, 8.21], [-13.02, 0.0, 9.94], [-15.57, 0.0, 9.9], [-15.65, 3.8, 10.26], [-13.52, 3.79, 10.42], [-18.75, 1.87, 11.12], [-18.74, 5.71, 11.12], [-16.47, 2.07, 11.23], [-16.47, 5.52, 11.23], [-13.35, 1.69, 13.26], [-13.35, 5.89, 13.26], [-15.61, 1.91, 13.35], [-15.61, 5.67, 13.35], [-16.64, 0.0, 14.08], [-12.52, 0.0, 14.28], [-18.71, 3.79, 14.46], [-16.17, 3.79, 14.53], [-13.04, 0.0, 16.36], [-15.58, 0.0, 16.43], [-15.65, 3.79, 16.61], [-13.52, 3.79, 16.81], [-18.74, 1.88, 17.54], [-18.74, 5.7, 17.54], [-16.47, 2.1, 17.64], [-16.47, 5.48, 17.64], [-13.35, 1.69, 19.67], [-13.35, 5.89, 19.67], [-15.61, 1.91, 19.77], [-15.61, 5.67, 19.77], [-16.64, 0.0, 20.5], [-12.52, 0.0, 20.7], [-18.71, 3.79, 20.88], [-16.17, 3.79, 20.95], [-13.04, 0.0, 22.78], [-15.58, 0.0, 22.85], [-15.65, 3.79, 23.03], [-13.52, 3.79, 23.23], [-18.74, 1.88, 23.96], [-18.74, 5.7, 23.96], [-16.47, 2.1, 24.06], [-16.47, 5.48, 24.06], [-13.31, 1.7, 26.12], [-13.28, 5.76, 26.15], [-15.57, 1.91, 26.16], [-15.55, 5.69, 26.21], [-16.54, 0.01, 26.95], [-12.5, 7.52, 27.06], [-0.1, 3.87, 27.34], [-16.3, 3.79, 27.22], [-12.85, 0.01, 29.13], [-15.43, 6.94, 29.25], [-16.32, 3.84, 29.35], [-14.18, 3.35, 29.79], [-0.75, 1.37, 30.93], [-0.96, 4.99, 29.56], [-17.35, 1.96, 29.94], [-0.57, 5.24, 31.87], [-15.51, 1.43, 45.04], [-17.39, 7.12, 43.18], [-15.51, 1.43, 41.36], [-17.39, 7.12, 39.57], [-15.51, 1.44, 37.74], [-17.35, 7.14, 35.98], [-15.54, 1.25, 33.83], [-17.46, 7.1, 31.41], [-11.76, 1.43, 45.04], [-13.64, 7.12, 43.18], [-11.76, 1.43, 41.36], [-13.64, 7.12, 39.57], [-11.76, 1.44, 37.74], [-13.71, 7.13, 35.95], [-11.78, 1.38, 34.3], [-13.54, 7.15, 31.66], [-8.01, 1.43, 45.04], [-9.89, 7.12, 43.18], [-8.01, 1.43, 41.36], [-9.89, 7.12, 39.57], [-8.02, 1.44, 37.74], [-9.79, 7.12, 35.92], [-7.83, 1.52, 33.88], [-9.93, 7.18, 32.35], [-4.27, 1.43, 45.04], [-6.14, 7.12, 43.18], [-4.26, 1.43, 41.36], [-6.14, 7.12, 39.57], [-4.27, 1.44, 37.74], [-6.21, 7.12, 35.95], [-4.4, 1.42, 34.22], [-6.13, 7.09, 31.77], [-0.52, 1.43, 45.04], [-2.39, 7.12, 43.18], [-0.51, 1.43, 41.36], [-2.39, 7.12, 39.57], [-0.52, 1.44, 37.74], [-2.41, 7.16, 35.96], [-0.44, 1.27, 33.91], [-2.51, 7.03, 32.14], [-15.51, 5.22, 45.04], [-17.39, 3.33, 43.18], [-15.51, 5.22, 41.36], [-17.39, 3.33, 39.57], [-15.51, 5.23, 37.74], [-17.35, 3.28, 35.84], [-15.54, 5.38, 33.87], [-17.48, 3.37, 32.19], [-11.76, 5.22, 45.04], [-13.64, 3.33, 43.18], [-11.76, 5.22, 41.36], [-13.64, 3.33, 39.57], [-11.76, 5.23, 37.74], [-13.71, 3.33, 35.92], [-11.8, 5.3, 34.28], [-13.54, 3.36, 32.32], [-8.01, 5.22, 45.04], [-9.89, 3.33, 43.18], [-8.01, 5.22, 41.36], [-9.89, 3.33, 39.57], [-8.02, 5.23, 37.74], [-9.83, 3.35, 35.9], [-7.86, 5.14, 33.87], [-9.9, 3.36, 32.16], [-4.27, 5.22, 45.04], [-6.14, 3.33, 43.18], [-4.26, 5.22, 41.36], [-6.14, 3.33, 39.57], [-4.27, 5.23, 37.74], [-6.2, 3.31, 36.01], [-4.32, 5.19, 34.37], [-6.07, 3.25, 31.32], [-0.52, 5.22, 45.04], [-2.39, 3.33, 43.18], [-0.51, 5.22, 41.36], [-2.39, 3.33, 39.57], [-0.52, 5.23, 37.74], [-2.35, 3.25, 35.94], [-0.55, 5.28, 34.32], [-2.45, 3.3, 32.27]], "relaxed_positions_A": [[-7.13, 1.7, 6.81], [-7.13, 5.9, 6.8], [-9.2, 1.82, 7.58], [-9.2, 5.77, 7.57], [-10.46, 0.01, 7.44], [-6.33, 0.01, 7.81], [-12.56, 3.81, 7.99], [-10.0, 3.79, 8.21], [-6.77, 0.0, 9.94], [-9.32, 0.0, 9.9], [-9.4, 3.8, 10.26], [-7.27, 3.79, 10.42], [-12.5, 1.87, 11.12], [-12.49, 5.71, 11.12], [-10.22, 2.07, 11.23], [-10.22, 5.52, 11.23], [-7.1, 1.69, 13.26], [-7.1, 5.89, 13.26], [-9.37, 1.91, 13.35], [-9.37, 5.67, 13.35], [-10.39, 0.0, 14.08], [-6.27, 0.0, 14.28], [-12.46, 3.79, 14.46], [-9.92, 3.79, 14.53], [-6.8, 0.0, 16.36], [-9.33, 0.0, 16.43], [-9.4, 3.79, 16.61], [-7.27, 3.79, 16.81], [-12.49, 1.88, 17.54], [-12.49, 5.7, 17.54], [-10.22, 2.1, 17.64], [-10.22, 5.48, 17.64], [-7.1, 1.69, 19.67], [-7.1, 5.89, 19.67], [-9.37, 1.91, 19.77], [-9.37, 5.67, 19.77], [-10.39, 0.0, 20.5], [-6.27, 0.0, 20.7], [-12.46, 3.79, 20.88], [-9.92, 3.79, 20.95], [-6.8, 0.0, 22.78], [-9.33, 0.0, 22.85], [-9.4, 3.79, 23.03], [-7.27, 3.79, 23.23], [-12.49, 1.88, 23.96], [-12.49, 5.7, 23.96], [-10.22, 2.1, 24.06], [-10.22, 5.48, 24.06], [-7.16, 1.84, 26.04], [-7.19, 6.22, 26.08], [-9.46, 1.97, 26.23], [-9.44, 5.61, 26.28], [-10.38, 7.59, 26.93], [-6.21, 0.27, 27.13], [-12.44, 3.77, 27.6], [-9.86, 3.77, 27.57], [-6.51, 0.8, 29.22], [-9.73, 7.16, 29.44], [-8.95, 3.59, 29.6], [-7.0, 4.76, 29.34], [-15.5, 1.45, 31.15], [-15.68, 5.24, 31.26], [-11.7, 1.47, 31.75], [-11.78, 5.21, 31.79], [-0.88, 1.7, 6.81], [-0.89, 5.9, 6.8], [-2.95, 1.82, 7.58], [-2.96, 5.77, 7.57], [-4.21, 0.01, 7.44], [-0.08, 0.01, 7.81], [-6.31, 3.81, 7.99], [-3.75, 3.79, 8.21], [-0.52, 0.0, 9.94], [-3.07, 0.0, 9.9], [-3.15, 3.8, 10.26], [-1.02, 3.79, 10.42], [-6.25, 1.87, 11.12], [-6.24, 5.71, 11.12], [-3.97, 2.07, 11.23], [-3.97, 5.52, 11.23], [-0.85, 1.69, 13.26], [-0.85, 5.89, 13.26], [-3.12, 1.91, 13.35], [-3.12, 5.67, 13.35], [-4.14, 0.0, 14.08], [-0.02, 0.0, 14.28], [-6.21, 3.79, 14.46], [-3.67, 3.79, 14.53], [-0.55, 0.0, 16.36], [-3.08, 0.0, 16.43], [-3.15, 3.79, 16.61], [-1.02, 3.79, 16.81], [-6.24, 1.88, 17.54], [-6.24, 5.7, 17.54], [-3.97, 2.1, 17.64], [-3.97, 5.48, 17.64], [-0.85, 1.69, 19.67], [-0.85, 5.89, 19.67], [-3.12, 1.91, 19.77], [-3.12, 5.67, 19.77], [-4.14, 0.0, 20.5], [-0.02, 0.0, 20.7], [-6.21, 3.79, 20.88], [-3.67, 3.79, 20.95], [-0.55, 0.0, 22.78], [-3.08, 0.0, 22.85], [-3.15, 3.79, 23.03], [-1.02, 3.79, 23.23], [-6.24, 1.88, 23.96], [-6.24, 5.7, 23.96], [-3.97, 2.1, 24.06], [-3.97, 5.48, 24.06], [-0.74, 1.7, 26.18], [-0.82, 5.93, 26.07], [-2.98, 1.87, 26.11], [-3.09, 5.83, 26.14], [-4.09, 0.11, 26.95], [-18.67, 7.54, 27.15], [-6.21, 4.03, 26.75], [-3.72, 3.8, 27.02], [-0.51, 7.19, 29.23], [-3.55, 6.38, 29.23], [-3.88, 3.7, 29.16], [-1.88, 2.97, 29.61], [-8.32, 1.47, 30.68], [-8.47, 5.39, 31.04], [-4.23, 1.24, 31.69], [-4.44, 4.99, 31.98], [-13.38, 1.7, 6.81], [-13.38, 5.9, 6.8], [-15.45, 1.82, 7.58], [-15.45, 5.77, 7.57], [-16.71, 0.01, 7.44], [-12.58, 0.01, 7.81], [-0.06, 3.81, 7.99], [-16.25, 3.79, 8.21], [-13.02, 0.0, 9.94], [-15.57, 0.0, 9.9], [-15.65, 3.8, 10.26], [-13.52, 3.79, 10.42], [-18.75, 1.87, 11.12], [-18.74, 5.71, 11.12], [-16.47, 2.07, 11.23], [-16.47, 5.52, 11.23], [-13.35, 1.69, 13.26], [-13.35, 5.89, 13.26], [-15.61, 1.91, 13.35], [-15.61, 5.67, 13.35], [-16.64, 0.0, 14.08], [-12.52, 0.0, 14.28], [-18.71, 3.79, 14.46], [-16.17, 3.79, 14.53], [-13.04, 0.0, 16.36], [-15.58, 0.0, 16.43], [-15.65, 3.79, 16.61], [-13.52, 3.79, 16.81], [-18.74, 1.88, 17.54], [-18.74, 5.7, 17.54], [-16.47, 2.1, 17.64], [-16.47, 5.48, 17.64], [-13.35, 1.69, 19.67], [-13.35, 5.89, 19.67], [-15.61, 1.91, 19.77], [-15.61, 5.67, 19.77], [-16.64, 0.0, 20.5], [-12.52, 0.0, 20.7], [-18.71, 3.79, 20.88], [-16.17, 3.79, 20.95], [-13.04, 0.0, 22.78], [-15.58, 0.0, 22.85], [-15.65, 3.79, 23.03], [-13.52, 3.79, 23.23], [-18.74, 1.88, 23.96], [-18.74, 5.7, 23.96], [-16.47, 2.1, 24.06], [-16.47, 5.48, 24.06], [-13.32, 1.64, 26.16], [-13.29, 5.76, 26.07], [-15.59, 1.95, 26.23], [-15.57, 5.68, 26.2], [-16.54, 0.02, 26.99], [-12.51, 7.47, 27.1], [-0.02, 3.86, 27.46], [-16.22, 3.84, 27.35], [-12.89, -0.67, 29.1], [-15.65, 6.98, 29.36], [-15.9, 3.75, 29.52], [-13.98, 2.77, 29.64], [-0.82, 1.36, 30.98], [-1.16, 5.07, 29.55], [-17.41, 2.14, 30.0], [-0.61, 5.17, 31.83], [-15.54, 1.4, 45.12], [-17.41, 7.09, 43.26], [-15.54, 1.4, 41.44], [-17.41, 7.09, 39.66], [-15.54, 1.41, 37.83], [-17.39, 7.14, 36.01], [-15.49, 1.27, 33.92], [-17.59, 7.2, 31.71], [-11.79, 1.4, 45.12], [-13.66, 7.09, 43.26], [-11.79, 1.4, 41.44], [-13.66, 7.09, 39.66], [-11.79, 1.41, 37.83], [-13.7, 7.13, 36.06], [-11.88, 1.4, 34.26], [-13.53, 7.15, 31.69], [-8.04, 1.4, 45.12], [-9.91, 7.09, 43.26], [-8.04, 1.4, 41.44], [-9.91, 7.09, 39.66], [-8.04, 1.41, 37.83], [-9.8, 7.12, 35.94], [-7.74, 1.46, 33.8], [-9.93, 7.14, 32.42], [-4.29, 1.4, 45.12], [-6.16, 7.09, 43.26], [-4.29, 1.4, 41.44], [-6.16, 7.09, 39.66], [-4.29, 1.41, 37.83], [-6.23, 7.11, 36.06], [-4.42, 1.37, 34.21], [-6.18, 6.91, 31.37], [-0.54, 1.4, 45.12], [-2.41, 7.09, 43.26], [-0.54, 1.4, 41.44], [-2.41, 7.09, 39.66], [-0.54, 1.41, 37.83], [-2.42, 7.14, 36.0], [-0.53, 1.3, 34.0], [-2.55, 6.94, 32.33], [-15.54, 5.19, 45.12], [-17.41, 3.3, 43.26], [-15.54, 5.19, 41.44], [-17.41, 3.3, 39.66], [-15.54, 5.2, 37.83], [-17.38, 3.26, 35.94], [-15.51, 5.41, 33.94], [-17.41, 3.38, 32.27], [-11.79, 5.19, 45.12], [-13.66, 3.3, 43.26], [-11.79, 5.19, 41.44], [-13.66, 3.3, 39.66], [-11.79, 5.2, 37.83], [-13.75, 3.3, 35.98], [-11.86, 5.26, 34.29], [-13.63, 3.35, 32.2], [-8.04, 5.19, 45.12], [-9.91, 3.3, 43.26], [-8.04, 5.19, 41.44], [-9.91, 3.3, 39.66], [-8.04, 5.2, 37.83], [-9.8, 3.3, 35.89], [-7.84, 5.19, 33.88], [-9.91, 3.34, 32.24], [-4.29, 5.19, 45.12], [-6.16, 3.3, 43.26], [-4.29, 5.19, 41.44], [-6.16, 3.3, 39.66], [-4.29, 5.2, 37.83], [-6.22, 3.26, 36.1], [-4.35, 5.16, 34.41], [-6.04, 3.03, 31.0], [-0.54, 5.19, 45.12], [-2.41, 3.3, 43.26], [-0.54, 5.19, 41.44], [-2.41, 3.3, 39.66], [-0.54, 5.2, 37.83], [-2.37, 3.22, 35.99], [-0.55, 5.26, 34.33], [-2.45, 3.24, 32.35]], "largest_force_eV_per_A": 0.031}, "notes_on_the_results": {"warnings": ["The joined cell has rearranged, moving an atom of Cu in Cu₂HgSiS₄ by 3.3 Å and an atom of Lu in LuMg by 1.4 Å, and another search could end elsewhere.", "The crystals have begun to react or mix, and the values include that. These atoms have lost at least half of their shortest bonds to their own crystal, and are bonded to the other: 2 Hg of Cu₂HgSiS₄ (from S to Lu), 2 Si of Cu₂HgSiS₄ (from S to Lu), 1 Cu of Cu₂HgSiS₄ (from S to Mg), 4 S of Cu₂HgSiS₄ (from Cu to Mg), 2 Cu of Cu₂HgSiS₄ (from S to Lu), 1 S of Cu₂HgSiS₄ (from Cu to Lu) and 1 S of Cu₂HgSiS₄ (from Si to Mg)."]}, "run_times": ["structure search with the learned potential PET-MAD and D3 (272 atoms): 657 s on 16 vCPUs (AMD EPYC).", "r²SCAN+rVV10 potentials and edges of a bulk crystal in our DFT code (16 atoms): 8 s on 16 vCPUs (AMD EPYC).", "HSE06 band edges of a bulk crystal in our DFT code (16 atoms): 9 s on 16 vCPUs (AMD EPYC).", "r²SCAN+rVV10 relaxation of a slab in our DFT code, 2 runs (272 atoms): 3,947 to 3,958 s each on 60 vCPUs (AMD EPYC, Intel Xeon).", "r²SCAN+rVV10 single point of a slab in our DFT code (272 atoms): 4,127 s on 60 vCPUs (AMD EPYC).", "r²SCAN+rVV10 relaxation of a slab in our DFT code (192 atoms): 383 s on 16 vCPUs (AMD EPYC).", "r²SCAN+rVV10 single point of a slab in our DFT code (192 atoms): 241 s on 16 vCPUs (AMD EPYC).", "r²SCAN+rVV10 relaxation of a slab in our DFT code (80 atoms): 225 s on 16 vCPUs (Intel Xeon).", "r²SCAN+rVV10 single point of a slab in our DFT code (80 atoms): 308 s on 16 vCPUs (Intel Xeon)."]}